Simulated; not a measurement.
{"material": "Amm2 KNbO₃(100) on I-42m Ag₂ZnSnS₄(001)", "family": "junctions of semiconductors and insulators", "design": {"substrate": "Ag2ZnSnS4", "film": "KNbO3", "fit": 1}, "method": "One abrupt interface between two stoichiometric slabs in vacuum, at 0 K, with the film strained to the substrate. The bulk runs that line the slabs up are on that build too, but HSE06's edges are from an earlier one, and keep the places that they have there against the middle of r²SCAN+rVV10's gap. Indices are on the axes of each space group's standard setting. Each crystal was relaxed beforehand in r²SCAN+rVV10 in VASP. The learned potential PET-MAD ranked its faces and endings, and with D3 chose the arrangement, and but for magnetic metals and some other magnets set the film's thinning and inner displacements and each slab's far face, which DFT at first holds as they are. On earlier builds of our DFT code (PAW, 480 eV, dipole correction), r²SCAN+rVV10 first relaxed up to 6 Å on each side of the interface, and the same atoms of each slab alone, for up to three pairs of endings. The reported pair is the one that then had the highest work of separation less the cost of its two cuts, which is the potential's less what the bare slabs gain in DFT. Our DFT code's own optimiser moved every atom of the film, in the joined cell and alone, and the substrate's outer layers in the joined cell. The bare substrate stayed as it was. Band edges are those of the unstrained bulk crystals in HSE06, plus any spin–orbit shift, lined up by the atoms' potentials in each slab's middle, and followed to the interface along any field there. The spin–orbit shifts of Ag₂ZnSnS₄ and KNbO₃ are from r²SCAN in VASP.", "check_against_measurements": {"summary": "The valence offsets were compared with published measurements on 103 pairs, whatever face was measured, and the conduction offsets on 40, many of them derived from measured gaps. They were 0.91 and 0.93 eV off (root mean square). Half of the valence offsets were within 0.38 eV, but 19 missed by over 1 eV, and the worst by 3.9 eV. Sorted afterwards, those with a face that is said to be made neutral by a partly filled plane, or with a warning of a field, did no better than predicting no change, and those with a gap of over 6 eV were about 1.2 eV off. The work and the dipole are unchecked. About a fifth of the library was added after this comparison: most of its magnets, ordered alloys and semimetals, every crystal of over 24 atoms, and those with Pr, Nd or a noble gas.", "properties": {"valence offset": {"bar": "missed, with a mean error in a change of 0.92 eV, against a bar of 0.35 and 1.76 for predicting no change", "least_change_taken_as_resolved": "0.95 eV"}, "conduction offset": {"bar": "missed, with a mean error in a change of 0.70 eV, against a bar of 0.35 and 1.42 for predicting no change", "least_change_taken_as_resolved": "0.95 eV"}}}, "known_limit": "Our DFT code often warns that a k-mesh, which is shifted off Γ, lacks the crystal's symmetry. For 107 bulk crystals with that warning, the HSE06 gaps were within 0.1 eV of VASP's. Its effect on the slabs is untested.", "warnings": ["Nothing tests how far the two crystals would react in time, or whether this interface could be grown. Other faces, endings or oxygen contents can give very different values."], "caution": "Some of these results are doubtful; see the notes after them.", "substrate": {"formula": "Ag2ZnSnS4", "space_group": "I-42m", "lattice_lengths_A": [5.451, 5.451, 12.152], "face": "(001)", "cells_in_the_ending": 1, "outer_planes_before_relaxing": "Ag, S₂ at 1.6 Å (the cut goes through a plane of Ag₂, and leaves it partly filled, with Ag)", "on_the_relaxed_bare_face": "each element's outermost atom lies at a depth of 0.0 Å for Ag, 0.4 Å for S, 1.8 Å for Zn and 1.9 Å for Sn", "hse06_gap_eV": 1.32, "r2scan_rvv10_gap_without_spin_orbit_coupling_eV": 0.65, "spin_orbit_coupling_included": true, "bare_ionisation_energy_eV": 5.62, "bare_electron_affinity_eV": 4.3}, "film": {"formula": "KNbO3", "space_group": "Amm2", "lattice_lengths_A": [3.965, 5.683, 5.701], "face": "(100)", "cells_in_the_ending": 2, "outer_planes_before_relaxing": "KO, Nb₂O₄ at 2.0 Å", "on_the_relaxed_bare_face": "each element's outermost atom lies at a depth of 0.0 Å for K, 0.0 Å for O and 1.8 Å for Nb", "note": "The lattice lengths are the unstrained crystal's, and the bare levels the strained film's.", "hse06_gap_eV": 3.29, "r2scan_rvv10_gap_without_spin_orbit_coupling_eV": 2.37, "spin_orbit_coupling_included": true, "bare_ionisation_energy_eV": 5.2, "bare_electron_affinity_eV": 1.91}, "fit": "2 cells of KNbO₃(100) on 1 of Ag₂ZnSnS₄(001), with [010] along [100], in 29.7 Å² and 82 atoms; the film is strained by −4.1% and −4.4% in the plane, and started at +6.6% along its normal", "values": {"valence_offset_eV": -1.8, "conduction_offset_eV": 0.16, "work_of_separation_J_per_m2": 0.52, "shortest_distance_across_A": 2.22, "interface_dipole_eV": -2.22, "alignment": "straddling (type I), with the lower conduction edge in Ag₂ZnSnS₄ and the higher valence edge in Ag₂ZnSnS₄"}, "standard_errors": {}, "definitions": {"valence_offset_eV": "The film's valence edge less the substrate's.", "conduction_offset_eV": "The film's conduction edge less the substrate's.", "work_of_separation_J_per_m2": "The energy to part the interface into two relaxed slabs, with the film still strained.", "shortest_distance_across_A": "The shortest distance between an atom of the substrate and one of the film.", "interface_dipole_eV": "How far joining raises the film's levels against the substrate's, from where a common vacuum level puts them."}, "search": ["the learned potential PET-MAD, with D3's dispersion, relaxed 32 placings, and has a work of separation of 1.01 J/m² for this one", "Ag₂ZnSnS₄ ends, before relaxing and in one cell of its face, in Ag, S₂ at 1.6 Å (the cut goes through a plane of Ag₂, and leaves it partly filled, with Ag)", "KNbO₃(100) is made neutral by a partly filled outer plane, and ends, before relaxing and in 2 cells of its face, in KO, Nb₂O₄ at 2.0 Å"], "other_endings": [], "bonding": "shortest distance across 2.22 Å (O–Ag, the film's atom first); contacts within 1.17 times their covalent radii and 0.7 Å of both atoms' shortest: O–Ag 3.4 per nm² at 2.22 Å, K–S 6.7 per nm² at 3.00–3.24 Å", "structure": {"cell_A": [[5.451, 0.0, 0.0], [0.0, 5.451, 0.0], [0.0, 0.0, 60.48]], "symbols": "Ag S S Zn Sn S S Ag Ag S S Zn Sn S S Ag Ag S S Zn Sn S S Ag Ag S S Zn Sn S S Ag K O Nb O O Nb O O K O K O Nb O O Nb O O K O K O Nb O O Nb O O K O K O Nb O O Nb O O K O K O Nb O O Nb O O O K", "substrate_atoms": 32, "positions_from_the_learned_potential_A": [[2.72, 0.0, 7.58], [1.13, 1.62, 7.99], [4.31, 3.84, 7.99], [2.72, 2.73, 9.38], [5.45, 0.0, 9.44], [4.03, 1.4, 10.83], [1.42, 4.07, 10.83], [0.0, 2.73, 12.47], [2.73, 0.0, 12.47], [4.12, 4.12, 14.11], [1.33, 1.33, 14.11], [0.0, 0.0, 15.51], [2.73, 2.73, 15.51], [1.33, 4.12, 16.91], [4.12, 1.33, 16.91], [2.73, 0.0, 18.55], [0.0, 2.73, 18.55], [1.4, 1.4, 20.19], [4.05, 4.05, 20.19], [2.73, 2.73, 21.58], [0.0, 0.0, 21.58], [4.05, 1.4, 22.98], [1.4, 4.05, 22.98], [0.0, 2.73, 24.62], [2.73, 0.0, 24.62], [4.14, 4.14, 26.22], [1.31, 1.31, 26.23], [5.45, 5.42, 27.71], [2.71, 2.74, 27.64], [1.42, 4.16, 29.1], [4.18, 1.42, 28.96], [0.66, 2.36, 30.56], [0.43, 3.11, 52.9], [3.16, 3.13, 52.77], [0.43, 0.4, 50.31], [4.56, 1.76, 50.66], [1.76, 1.75, 50.66], [3.16, 3.13, 51.0], [1.76, 4.5, 50.66], [4.56, 4.5, 50.66], [0.43, 3.13, 48.46], [0.43, 0.4, 48.4], [3.16, 0.4, 48.48], [3.16, 3.12, 48.26], [0.42, 0.42, 46.42], [4.54, 1.73, 46.14], [1.84, 1.71, 46.14], [3.15, 3.14, 46.42], [1.81, 4.46, 46.14], [4.56, 4.44, 46.14], [0.44, 3.12, 44.19], [0.45, 0.37, 44.02], [3.17, 0.39, 44.19], [3.17, 3.1, 44.02], [0.42, 0.42, 42.19], [4.54, 1.73, 41.91], [1.84, 1.71, 41.92], [3.15, 3.14, 42.19], [1.81, 4.46, 41.91], [4.56, 4.44, 41.92], [0.44, 3.12, 39.97], [0.45, 0.37, 39.79], [3.17, 0.39, 39.97], [3.17, 3.1, 39.79], [0.42, 0.42, 37.97], [4.54, 1.73, 37.69], [1.84, 1.71, 37.69], [3.15, 3.14, 37.97], [1.81, 4.46, 37.69], [4.56, 4.44, 37.69], [0.45, 3.09, 35.72], [0.44, 0.37, 35.54], [3.16, 0.37, 35.73], [3.19, 3.12, 35.77], [0.44, 0.31, 33.57], [4.4, 1.67, 33.58], [1.77, 1.86, 33.59], [3.17, 3.06, 33.94], [1.95, 4.52, 33.51], [4.59, 4.33, 33.41], [0.49, 0.59, 31.64], [3.18, 0.22, 31.53]], "relaxed_positions_A": [[2.72, 0.0, 7.58], [1.13, 1.62, 7.99], [4.31, 3.84, 7.99], [2.72, 2.73, 9.38], [5.45, 0.0, 9.44], [4.03, 1.4, 10.83], [1.42, 4.07, 10.83], [0.0, 2.73, 12.47], [2.73, 0.0, 12.47], [4.12, 4.12, 14.11], [1.33, 1.33, 14.11], [0.0, 0.0, 15.51], [2.73, 2.73, 15.51], [1.33, 4.12, 16.91], [4.12, 1.33, 16.91], [2.73, 0.0, 18.55], [0.0, 2.73, 18.55], [1.4, 1.4, 20.19], [4.05, 4.05, 20.19], [2.73, 2.73, 21.58], [0.0, 0.0, 21.58], [4.05, 1.4, 22.98], [1.4, 4.05, 22.98], [0.0, 2.73, 24.62], [2.73, 0.0, 24.62], [4.13, 4.12, 26.26], [1.3, 1.31, 26.27], [5.44, 5.42, 27.71], [2.72, 2.73, 27.62], [1.44, 4.15, 29.13], [4.02, 1.28, 29.01], [0.5, 2.3, 30.35], [0.35, 3.17, 53.12], [3.07, 3.17, 53.08], [0.35, 0.45, 50.59], [4.47, 1.8, 51.02], [1.67, 1.8, 51.01], [3.07, 3.17, 51.31], [1.67, 4.54, 51.02], [4.47, 4.54, 51.01], [0.35, 3.17, 48.81], [0.35, 0.45, 48.78], [3.07, 0.45, 48.82], [3.07, 3.17, 48.74], [0.35, 0.45, 46.4], [4.55, 1.92, 46.66], [1.82, 1.7, 46.67], [3.07, 3.17, 46.91], [1.6, 4.43, 46.66], [4.33, 4.65, 46.67], [0.35, 3.17, 44.54], [0.35, 0.45, 44.57], [3.07, 0.45, 44.54], [3.07, 3.18, 44.51], [0.35, 0.45, 42.19], [4.5, 1.88, 42.43], [1.78, 1.75, 42.44], [3.07, 3.18, 42.68], [1.64, 4.47, 42.43], [4.37, 4.6, 42.43], [0.34, 3.18, 40.33], [0.35, 0.46, 40.35], [3.07, 0.45, 40.33], [3.07, 3.17, 40.29], [0.35, 0.45, 37.95], [4.54, 1.92, 38.19], [1.81, 1.72, 38.18], [3.07, 3.18, 38.46], [1.61, 4.44, 38.21], [4.33, 4.65, 38.22], [0.36, 3.17, 36.06], [0.34, 0.42, 36.12], [3.07, 0.47, 36.07], [3.09, 3.23, 36.1], [0.35, 0.47, 33.6], [4.37, 1.78, 33.94], [1.7, 1.85, 33.99], [3.08, 3.18, 34.29], [1.77, 4.56, 33.84], [4.45, 4.49, 33.8], [0.4, 0.63, 31.81], [3.07, 0.05, 31.58]], "largest_force_eV_per_A": 0.021}, "notes_on_the_results": {"warnings": ["Ag₂ZnSnS₄'s bare levels, and so the dipole, are those of its partly filled plane, and may be far from a real surface's. So may the line-up, where the crystals hardly bond.", "In the slab of KNbO₃, the elements' potentials have shifted from the bulk's by amounts that differ by 0.40 eV, and their mean places its edges.", "KNbO₃'s bare levels, and so the dipole, are those of its partly filled plane, and may be far from a real surface's. So may the line-up, where the crystals hardly bond.", "In the joined cell, through much of the slab of KNbO₃, some distances between neighbours have changed by about 0.3 Å beyond any strain, so it may no longer have the structure that is named.", "The film is thin, and has vacuum above it, so one under an electrode could keep more polarisation. Where the cell is wide enough, it may have lost its field by splitting into columns that are polarised in opposite directions, in a pattern that depends on the cell and can differ between the joined cell and the film alone. The comparison with measurements had nearly rigid films, and doesn't test a freed one."]}, "run_times": ["structure search with the learned potential PET-MAD and D3 (82 atoms): 185 s on 16 vCPUs (Intel Xeon).", "r²SCAN+rVV10 potentials and edges of a bulk crystal in our DFT code, 2 runs (5 to 8 atoms): 5 to 8 s each on 16 vCPUs (AMD EPYC, Intel Xeon).", "HSE06 band edges of a bulk crystal in our DFT code, 2 runs (5 to 8 atoms): 6 to 12 s each on 16 vCPUs (AMD EPYC).", "r²SCAN+rVV10 relaxation of a slab in our DFT code, 3 runs (32 to 82 atoms): 51 to 420 s each on 16 vCPUs (Intel Xeon).", "r²SCAN+rVV10 single point of a slab in our DFT code, 3 runs (32 to 82 atoms): 23 to 149 s each on 16 vCPUs (Intel Xeon).", "r²SCAN+rVV10 single point of a slab in our DFT code, 2 runs (82 atoms): 57 to 106 s each on 16 vCPUs (AMD EPYC, Intel Xeon).", "r²SCAN+rVV10 single point of a slab in our DFT code, 3 runs (32 to 50 atoms): 25 to 28 s each on 8 vCPUs (AMD EPYC).", "potentials and band edges of a bulk crystal in our DFT code, in r²SCAN+rVV10, 2 runs (5 to 8 atoms): 10 to 11 s each on 16 vCPUs (AMD EPYC, Intel Xeon).", "r²SCAN+rVV10 relaxation of a slab in our DFT code, by its own optimiser, 2 runs (50 to 82 atoms): 166 to 235 s each on 32 vCPUs (Intel Xeon).", "HSE06 band edges of Ag₂ZnSnS₄, at listed points and over the zone, in our DFT code (8 atoms): 12 s on 16 vCPUs (AMD EPYC).", "HSE06 band edges of KNbO₃, at listed points and over the zone, in our DFT code (5 atoms): 11 s on 16 vCPUs (Intel Xeon)."]}